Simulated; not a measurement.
{"formula": "SrY4Si3O13", "space_group": "P6_3", "property": "elastic stiffness", "method": {"name": "r²SCAN, from the stresses under small strains with the atoms relaxed, at 0 K", "program": "dft", "known_error": "In our tests of r²SCAN on semiconductors and insulators without moments, the bulk modulus was typically 6% from the measured one (167 crystals), and the shear modulus 4%, mostly too high (57)."}, "notes": ["The remaining notes are on the crystal's structure and ground state.", "The gap in r²SCAN is typically 20 to 30% too narrow, by our tests."], "caution": "Some of these results are doubtful; see the notes after them.", "structure": {"cell": {"a": 9.363, "c": 6.901}, "sites": [["Sr", "2b", "1/3", "2/3", -0.0001], ["Y", "2b", "1/3", "2/3", 0.5007], ["Y", "6c", 0.0052, 0.2368, 0.752], ["Si", "6c", 0.0254, 0.3932, 0.2482], ["O", "2a", 0, 0, 0.2385], ["O", "6c", 0.0796, 0.3227, 0.4335], ["O", "6c", 0.0994, 0.3447, 0.0618], ["O", "6c", 0.1171, 0.5929, 0.2739], ["O", "6c", 0.1726, 0.6944, 0.7284]], "relaxed_in": "r²SCAN", "starting_structure": "a guess, made by putting other elements into another crystal's structure, and relaxing or resizing it with learned potentials"}, "values": {"bulk_modulus_GPa": null, "shear_modulus_GPa": null, "young_modulus_GPa": null, "poisson_ratio": null, "elastically_stable": null, "elastic_constants_GPa": null, "density_g_per_cm3": 4.66}, "ground_state": {"method": "r²SCAN", "program": "dft", "energy_above_hull_meV_per_atom": 0, "magnetic_order": "none"}, "notes_on_the_results": {"notes": ["A strain of about 1% moves atoms by up to 0.24 Å, too far for the stresses to be taken as linear in it, so there are no reliable elastic constants. The crystal is very soft along that motion, or unstable. Atoms of the site O2, counting that element's sites in the structure's order, move furthest, one of them roughly along [20−1], under the strain ε₁ = −1%, ε₄ = −1.5% (x along a and y in the plane of a and b).", "A linear fit to the stresses all the same gives, in GPa, C₁₁ = 220, C₁₂ = 84.8, C₁₃ = 98.2, C₃₃ = 266, C₄₄ = 35.6 (atoms relaxed under strains of about 1%, x along a and y in the plane of a and b). Hill's mean of those gives a bulk modulus of 140 GPa and a shear modulus of 53.2 GPa. These numbers may be far off, and don't count as results."]}, "run_times": {"this_property": ["r²SCAN relaxation in a fixed cell for the elastic constants, 4 runs (42 atoms, 45 k-points): from 37 s (5 steps) to 2.5 min (6 steps) on 16 vCPUs, summing to 6.3 min."]}}